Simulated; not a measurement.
{"material": "amorphous Si₆₃Y₃₇ oxide", "family": "silicate, aluminate and oxynitride glasses", "design": {"Al": 0, "Mg": 0, "Sr": 0, "La": 0, "Y": 37, "Sc": 0, "Ta": 0, "Ti": 0, "nitrogen": 0}, "nominal_atomic_percent": {"Si": 22.38, "Y": 13.14, "O": 64.48}, "method": "One small cell of this glass, which a learned potential quenched from the melt. r²SCAN in the DFT code relaxed the atoms without spin, in a cell whose volume the potential had set, and HSE06 was run on the result. A gap lies between a cell's highest filled and lowest empty levels at Γ, so tail and defect states count. The formation energy is from the elements' crystals and O₂ and N₂ molecules, with no correction. The quench is many orders of magnitude faster than any real melt's, and the glass has no hydrogen or pores, so a deposited film may be denser or lighter. This composition may crystallise or unmix when it is really melted.", "check_against_measurements": "None of these values has been checked against measurements.", "atoms_in_the_cell": {"O": 49, "Si": 17, "Y": 10}, "shows_crystalline_order": false, "formation_energy_ev_per_atom": -3.241, "r2scan_gap_ev": 4.929, "hse06_gap_ev": 6.022, "relaxation": {"converged": true, "steps": 8, "energy_change_ev": -0.115, "largest_force_left_ev_per_angstrom": 0.033}, "structure_from_the_learned_potential": {"cubic_cell_side_angstrom": 10.193, "positions_angstrom": {"O": [[9.188, 1.206, 1.968], [1.602, 8.836, 8.953], [3.181, 3.556, 4.014], [1.145, 2.865, 2.576], [2.937, 7.882, 3.504], [7.922, 2.199, 9.41], [1.326, 6.105, 2.252], [0.984, 4.608, 9.992], [8.253, 4.923, 8.044], [4.792, 4.437, 0.454], [10.09, 4.688, 4.939], [10.052, 0.428, 7.879], [4.123, 6.247, 5.184], [3.935, 9.027, 0.526], [6.668, 9.974, 9.508], [9.054, 4.07, 2.05], [7.702, 7.525, 8.434], [2.922, 6.556, 10.125], [8.551, 6.29, 3.551], [0.112, 6.748, 8.192], [6.797, 5.341, 1.947], [5.397, 0.322, 4.412], [1.142, 1.565, 5.837], [5.522, 7.001, 0.324], [3.731, 1.503, 6.031], [4.309, 5.885, 2.478], [8.833, 6.557, 0.956], [9.497, 9.039, 10.0], [5.5, 7.945, 3.482], [4.292, 7.898, 8.253], [5.155, 4.176, 7.943], [0.652, 2.908, 8.14], [2.451, 0.822, 3.828], [2.991, 3.319, 9.254], [6.622, 1.386, 1.414], [5.757, 2.99, 5.551], [8.766, 6.696, 6.126], [1.013, 0.908, 0.021], [3.345, 2.1, 1.759], [0.978, 8.624, 2.063], [6.186, 0.9, 6.958], [2.386, 9.332, 6.043], [5.304, 2.086, 9.487], [7.355, 9.561, 2.851], [6.963, 8.73, 5.515], [8.975, 2.351, 6.322], [2.265, 5.031, 7.403], [7.662, 1.858, 3.899], [0.613, 7.267, 4.556]], "Si": [[2.452, 0.616, 5.489], [8.403, 5.525, 2.129], [5.377, 1.409, 5.654], [7.714, 0.99, 2.568], [1.402, 7.475, 3.125], [0.081, 1.807, 7.063], [4.248, 6.971, 3.768], [9.56, 6.184, 4.835], [2.599, 2.348, 3.162], [6.347, 9.183, 4.131], [8.746, 6.428, 7.748], [6.66, 1.33, 9.989], [1.687, 4.102, 8.589], [4.604, 3.509, 9.282], [5.418, 5.684, 1.287], [0.423, 9.922, 9.248], [4.068, 7.687, 9.867]], "Y": [[2.573, 4.534, 1.444], [2.159, 7.531, 7.246], [3.927, 4.237, 5.943], [2.493, 0.022, 1.463], [9.797, 2.659, 0.452], [9.569, 2.852, 4.016], [6.25, 8.922, 7.507], [0.665, 7.091, 0.157], [7.226, 3.164, 7.391], [7.601, 8.331, 0.441]]}}, "structure_relaxed_by_dft": {"cubic_cell_side_angstrom": 10.193, "positions_angstrom": {"O": [[9.175, 1.224, 2.018], [1.63, 8.828, 9.015], [3.138, 3.553, 4.007], [1.16, 2.869, 2.524], [2.933, 7.854, 3.509], [7.909, 2.201, 9.436], [1.326, 6.063, 2.259], [0.947, 4.618, 9.993], [8.238, 4.96, 7.975], [4.816, 4.404, 0.473], [10.002, 4.688, 4.941], [10.098, 0.415, 7.895], [4.2, 6.24, 5.155], [3.96, 8.987, 0.541], [6.661, 9.983, 9.521], [9.025, 4.062, 2.095], [7.713, 7.555, 8.424], [2.916, 6.544, 10.089], [8.568, 6.352, 3.514], [0.111, 6.764, 8.193], [6.792, 5.348, 1.967], [5.376, 0.342, 4.393], [1.166, 1.579, 5.863], [5.529, 6.969, 0.289], [3.749, 1.533, 6.01], [4.297, 5.879, 2.452], [8.83, 6.526, 0.925], [9.51, 9.048, 10.026], [5.478, 7.974, 3.41], [4.287, 7.906, 8.248], [5.138, 4.159, 7.947], [0.67, 2.906, 8.152], [2.423, 0.825, 3.838], [2.978, 3.362, 9.317], [6.613, 1.409, 1.435], [5.758, 3.018, 5.553], [8.776, 6.765, 6.11], [1.021, 0.892, 0.054], [3.392, 2.052, 1.776], [1.011, 8.578, 2.039], [6.2, 0.906, 6.923], [2.422, 9.351, 6.062], [5.289, 2.069, 9.481], [7.351, 9.583, 2.863], [6.864, 8.694, 5.496], [8.991, 2.332, 6.348], [2.258, 5.032, 7.406], [7.635, 1.857, 3.941], [0.63, 7.237, 4.546]], "Si": [[2.471, 0.632, 5.499], [8.403, 5.531, 2.13], [5.397, 1.434, 5.632], [7.687, 1.015, 2.6], [1.409, 7.44, 3.116], [0.098, 1.803, 7.083], [4.261, 6.972, 3.738], [9.541, 6.201, 4.816], [2.595, 2.336, 3.137], [6.317, 9.194, 4.108], [8.753, 6.461, 7.718], [6.643, 1.334, 10.015], [1.676, 4.118, 8.599], [4.597, 3.503, 9.289], [5.428, 5.674, 1.277], [0.448, 9.916, 9.27], [4.076, 7.663, 9.854]], "Y": [[2.577, 4.523, 1.424], [2.147, 7.554, 7.27], [3.932, 4.239, 5.927], [2.515, 10.172, 1.453], [9.79, 2.648, 0.515], [9.576, 2.816, 4.034], [6.24, 8.945, 7.492], [0.667, 7.08, 0.175], [7.232, 3.167, 7.392], [7.612, 8.312, 0.394]]}}, "run_times": ["a learned potential's quench at 7 K/ps in LAMMPS, 4 melts to a run, 4 runs (397 atoms): 2,724 to 2,764 s each on 4 vCPUs (Intel Xeon).", "a learned potential's quench of 6 small cells in LAMMPS (79 atoms): 197 s on 4 vCPUs (Intel Xeon).", "r²SCAN relaxation, 6 runs (76 to 79 atoms): 26 to 135 s each on 16 vCPUs (AMD EPYC, Intel Xeon).", "r²SCAN single point, 6 runs (76 to 79 atoms): 5 to 14 s each on 16 vCPUs (AMD EPYC, Intel Xeon).", "HSE06 single point, 6 runs (76 to 79 atoms): 13 to 29 s each on 16 vCPUs (AMD EPYC, Intel Xeon)."]}